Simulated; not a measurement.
{"title": "Diffusion of Al through HfN, as an interstitial", "series": ["Al in conducting nitrides, between the sites", "Guests in HfN, between the sites"], "method": "Plane-wave PAW DFT in our DFT code, in a neutral periodic cell of the ideal crystal, of fixed size, at 0 K, with no zero-point energy or spin–orbit coupling. The learned potential PET-OMat-S 1.0 proposed starting structures, and gives none of the values. r²SCAN relaxed them with quicker settings: a 2×2×2 k-mesh, a smearing of 0.2 eV, coarser grids, larger cores for a host's late metals, and plane waves that fade out around 390 eV. r²SCAN's energies are single points at those structures, on a 6×6×6 mesh (interpolated from a coarser one) with that cutoff at 510 eV and a search for lower electronic and magnetic states, and are extrapolated from a smearing of 0.1 eV to none. PBEsol, RPBE and optB86b-vdW gave single points on the coarse mesh, with spin only where r²SCAN has moments and with those structures stretched to each one's own lattice, and take r²SCAN's correction for the mesh. HSE06 did likewise at r²SCAN's lattice, for r²SCAN's lowest form and highest saddle alone, though a hybrid on so coarse a mesh is unreliable in a conductor.", "search": "The potential found 11 forms and tried 43 paths between them. r²SCAN then made 13 relaxations, screened the saddles that could matter by single points, and made 1 climbing-image elastic band, from bent starts. No saddle's vibrations were calculated. The search lets the guest push out a host atom that stays near, but adds no other defect to the ideal crystal. This is diffusion through the perfect lattice, while in a real film grain boundaries are often much faster.", "definitions": "The migration barrier is the highest saddle of the lowest path found on which the guest can travel without end, over the defect's lowest form. The highest saddle over the guest's own element is the solution energy plus the barrier. The guest comes from face-centred cubic Al. A relaxation volume is by how much the defect would swell a free crystal, and directions are on the conventional cell's three axes.", "known_errors": "Interstitials' barriers in compounds haven't been checked against measurements. In tests, a final mesh 1.6 times as dense moved 9 barriers by 0.01 eV on average (0.4% of their size, and 0.03 eV at most), and 21 vacancies' formation energies by 0.03 eV on average (1.4% of their size, and 0.13 eV at most). Cells of twice the size moved 14 barriers by 0.09 eV on average (3.0% of their size, and 0.39 eV at most), and 12 vacancies' formation energies by 0.07 eV on average (2.3% of their size, and 0.29 eV at most). VASP in our DFT code's place moved 7 barriers by 0.01 eV on average (0.3% of their size, and 0.02 eV at most), and 4 vacancies' formation energies by 0.01 eV on average (0.3% of their size, and 0.02 eV at most). The search can miss a lower path or form. Of 53 routes that a test searched again, twice as hard and with other potentials, 4 ended with a saddle or a resting form over 0.1 eV lower, and 2 with one that much higher, by up to 23% of the barrier. ", "host": {"name": "HfN", "structure": "rock salt", "space_group": "Fm-3m (225)", "r²SCAN lattice constants, Å": [4.526, 4.526, 4.526], "r²SCAN bulk modulus, GPa": 282, "supercell": "128 sites, at least 12.8 Å from their images", "formation energy, eV per atom": {"r²SCAN": -1.88, "PBEsol": -1.88, "RPBE": -1.46, "optB86b-vdW": -1.88}, "r²SCAN mean Bader charges, e": {"Hf": 2.02, "N": -2.02}, "r²SCAN chemical potentials, in eV from the pure elements'": {"Hf-rich (where N vacancies cost nothing)": {"Hf": -0.43, "N": -3.33}, "N-rich (where Hf vacancies cost nothing)": {"Hf": -1.31, "N": -2.44}}}, "values": {"migration barrier, eV": {"r²SCAN": 2.36, "PBEsol": 2.02, "RPBE": 2.25, "optB86b-vdW": 2.07, "HSE06": 2.67}, "solution energy, eV": {"r²SCAN": 9.13, "PBEsol": 9.38, "RPBE": 8.59, "optB86b-vdW": 9.08}, "highest saddle over the guest's own element, eV": {"r²SCAN": 11.49, "PBEsol": 11.41, "RPBE": 10.84, "optB86b-vdW": 11.16}, "directions": "That barrier is for travel in all three dimensions.", "with the guest never resting on a host atom's site": {"lowest such form over the lowest of all, eV": {"r²SCAN": 0.52, "PBEsol": 0.1, "RPBE": 0.65, "optB86b-vdW": 0.25}, "migration barrier from that form, eV": {"r²SCAN": 1.84, "PBEsol": 1.92, "RPBE": 1.6, "optB86b-vdW": 1.83}}, "agreement": "r²SCAN, PBEsol, RPBE and optB86b-vdW put the migration barrier from 2.02 to 2.36 eV, a spread of 14% of r²SCAN's value."}, "rates": {"about": "Each is log₁₀ of a rate in s⁻¹, as ν exp(−E/kT) with that functional's energy. ν is 7.8 THz, the frequency in a sine-shaped well of the limiting hop's r²SCAN height, length and mass. That leaves out the entropy and the number of equivalent hops, which can add two or more decades, and an error of 0.1 eV is 0.75 decades at 400 °C.", "one interstitial's passages over the highest saddle": {"100 °C": {"r²SCAN": -19.0, "PBEsol": -14.5, "RPBE": -17.5, "optB86b-vdW": -15.1}, "400 °C": {"r²SCAN": -4.8, "PBEsol": -2.3, "RPBE": -3.9, "optB86b-vdW": -2.6}, "800 °C": {"r²SCAN": 1.8, "PBEsol": 3.4, "RPBE": 2.3, "optB86b-vdW": 3.2}}}, "the lowest form, in r²SCAN": {"form": "The guest is on a site of N, 0.04 Å from its centre. An atom of N lies off the sites, 1.76 Å from the guest.", "guest's nearest atoms' distances, Å": {"N": [1.76]}, "guest's Bader charge, e": 0.02, "guest's Bader volume, Å³": 12.1, "guest's moment, μB": 0.0, "relaxation volume, Å³": 24.0, "atoms around the guest (x y z from it, Å)": "N -1.02 -1.02 1.02; Hf -0.02 -0.02 -2.41; Hf 2.41 -0.02 0.02; Hf -0.02 2.41 0.02; Hf 0.02 -2.47 -0.04; Hf -2.47 0.02 -0.03; Hf 0.03 0.03 2.47; N 2.29 -0.03 -2.28; N -0.03 2.29 -2.28; N 2.29 2.29 0.03; N 2.28 -2.35 0.02; N 2.28 -0.03 2.35; N -2.35 2.28 0.02; N -0.03 2.28 2.35; N -0.02 -2.35 -2.29; N -2.35 -0.02 -2.29; N 0.13 -2.46 2.46; N -2.46 0.13 2.46; N -2.47 -2.47 -0.14"}, "the highest saddle, in r²SCAN": {"on a hop in which": "the guest moves 2.26 Å", "guest's nearest atoms' distances, Å": {"N": [1.82, 1.82], "Hf": [2.24, 2.29]}, "guest's Bader charge, e": 1.78, "guest's Bader volume, Å³": 5.6, "guest's moment, μB": 0.0, "relaxation volume, Å³": 22.3, "atoms around the guest (x y z from it, Å)": "N 1.47 0.00 -1.07; N -1.07 0.00 1.47; Hf -1.59 -0.01 -1.59; Hf 1.62 0.00 1.62; N -1.12 2.23 -1.12; N -1.12 -2.23 -1.12; Hf 1.22 2.27 -1.01; Hf -1.01 2.27 1.22; Hf 1.21 -2.27 -1.02; Hf -1.02 -2.27 1.21; N 1.30 -2.25 1.30; N 1.30 2.25 1.30"}, "path": {"about": "Energies here are r²SCAN's with the quicker settings, over form A, which is the lowest with the final ones. These hops can be repeated without end, and each round advances the guest by 2.26 Å along [0 1 0] on average.", "forms": {"A": {"energy, eV": 0.0, "form": "The guest is on a site of N, 0.04 Å from its centre. An atom of N lies off the sites, 1.76 Å from the guest."}, "B": {"energy, eV": 0.65, "form": "The guest lies off the sites, 1.94 Å from the nearest."}}, "hops": [{"from": "B", "to": "B", "in which": "the guest moves 2.26 Å", "top, eV": 2.37}]}, "run_times": ["r²SCAN relaxation of the perfect supercell, in our DFT code (128 atoms): 129 s on 16 vCPUs (AMD EPYC).", "r²SCAN single points at the full cutoff, on the fine mesh with a search for lower electronic states, and on the coarse mesh, in our DFT code, 4 runs (128 to 129 atoms): 49 to 57 s each on one H100.", "single points in PBEsol, RPBE, optB86b-vdW, in our DFT code, 2 runs (128 to 129 atoms): 206 to 1,303 s each on 8 vCPUs (AMD EPYC, Intel Xeon).", "relaxations of a reference crystal or molecule in each functional, in our DFT code, 8 runs (1 to 2 atoms): 6 to 23 s each on 8 vCPUs (AMD EPYC, Intel Xeon).", "a search for forms and paths with the learned potential PET-OMat-S 1.0, which only proposes structures (129 atoms): 1,004 s on 8 vCPUs (AMD EPYC).", "a stretch of the search for the lowest path, which is many r²SCAN relaxations and elastic bands, in our DFT code, 2 runs (129 atoms): 174 to 3,080 s each on 16 vCPUs (AMD EPYC).", "single points in HSE06, in our DFT code (129 atoms): 88 s on one H200."]}